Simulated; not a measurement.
{"formula": "CmBN2", "space_group": "R-3c", "property": "effective masses", "method": {"name": "r²SCAN without spin–orbit coupling or phonons, as the bare bands' conductivity masses, averaged over each edge's carriers at 300 K", "program": "The DFT code and BoltzTraP2 26.3.1", "known_error": "We have no test on magnets or on f bands, whose masses depend strongly on the functional."}, "notes": ["A carrier's mass is the harmonic mean over directions.", "The distance to the next band is the least at one k-point, among the states within 0.1 eV of the edge.", "The moments are held in their order, which a real crystal may have lost at 300 K. Another order, even of nearly the same energy, can halve or double a heavy mass.", "In reality an actinide's 5f bands are much changed by spin–orbit coupling and by correlation, which are left out, so the figures for any edge that is made of them are only a rough guide.", "The remaining notes are on the crystal's structure and ground state.", "Nearly all the compounds of Cm from which the hull is built are copies of like elements' compounds, so a missing competing phase is likelier than usual.", "The gap in r²SCAN is typically 20 to 30% too narrow, by our tests.", "With spin–orbit coupling a gap in r²SCAN is usually too narrow, so it needn't be nearer the real one than the gap without.", "r²SCAN can choose the wrong magnetic order, or give one to a crystal that really has none."], "caution": "Some of these results are doubtful; see the notes after them.", "structure": {"cell": {"a": 12.05, "c": 6.826}, "sites": [["Cm", "18e", 0.4538, 0, 0.25], ["B", "18e", 0.1199, 0, 0.25], ["N", "18e", 0.2419, 0, 0.25], ["N", "18e", 0.8771, 0, 0.25]], "relaxed_in": "r²SCAN", "starting_structure": "a guess, made by putting other elements into another crystal's structure, with its cell estimated from like compounds, by learned potentials and a fit to DFT's volumes"}, "values": {"electron_mass_mₑ": 1.3, "electron_masses_by_direction_mₑ": {"in the ab plane": 1.4, "along c": 1.1}, "electron_density_of_states_mass_mₑ": 2.1, "effective_density_of_conduction_states_at_300_K_per_cm3": 7.7e+19, "distance_to_the_next_conduction_band_of_its_spin_eV": 0.0, "hole_mass_mₑ": 2.7, "hole_masses_by_direction_mₑ": {"in the ab plane": 2.1, "along c": 5.2}, "hole_density_of_states_mass_mₑ": 8.9, "effective_density_of_valence_states_at_300_K_per_cm3": 6.7e+20, "distance_to_the_next_valence_band_of_its_spin_eV": 0.0}, "ground_state": {"method": "r²SCAN", "program": "dft", "energy_above_hull_meV_per_atom": 0, "magnetic_order": "antiferromagnetic"}, "notes_on_the_results": {"notes": ["Two bands of one spin meet at the conduction bottom, to within 5 meV.", "HSE06 puts a band edge in another valley, so the masses may differ from these.", "The magnetic cell is twice as large as the crystal's primitive cell. That folds the bands, so the next band can be the same one, brought from another wavevector.", "The remaining notes are on the crystal's structure and ground state.", "The ground state's band edges weren't searched for again with spin–orbit coupling, so its gap with that may be too wide."]}, "run_times": {"this_property": ["r²SCAN single point with band energies, 10 runs (48 atoms, 108 k-points, spin-polarised): from 89 s (bands at 1 k-point) to 9.9 min (bands at 160 k-points) on 16 vCPUs (Intel Xeon), summing to 58 min.", "BoltzTraP2, band interpolation and Boltzmann transport (48 atoms, 26 bands, 538 irreducible k-points): 25 s on 4 vCPUs (Intel Xeon).", "Together these used 16 vCPU-hours."]}}